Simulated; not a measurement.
{"formula": "Ba3As2P4O16", "space_group": "C2/c", "property": "orbital make-up of the electronic states", "method": {"name": "r²SCAN, with Löwdin's projections of the states", "program": "our DFT code", "known_error": "In our tests on 61 crystals, our DFT code and VASP agreed within 0.05 eV on a centre and 1 point on a share nine times in ten, but another choice of orbitals often changes a share by 10 to 60% of itself, and typically moves a centre by 0.1 eV, or by 0.3 for an early metal's d and 0.7 for a metal's p."}, "notes": ["Our DFT code projects the states on free atoms' orbitals, made orthogonal by Löwdin's method, and our own script averages over energy, so counts and shares are approximate.", "A shell's centre is the mean energy of the middle 80% of its filled states, over all its element's atoms, and its marks are the means around their 10% and 90% points. Its count includes its share of the bonds, so a formally empty shell has one too.", "What a shell has below the lowest energy that is counted, as in the 2s bands of N, O and F, is left out, so its count can be short.", "Energies are from the valence-band top, and states are counted down to −12 eV, or −17 for Ba 5p and As 4s. A shell may have gaps between its marks, so its centre is a mean and needn't be a level. Weight in a distant band can pull a mark far out, and the centre too.", "The shares of the highest filled and the lowest empty state are means over any states that are degenerate with them. Those within 0.3 eV can differ, since a flatter band nearby can outweigh that state.", "The rest of the states lies in shells that aren't named, such as most elements' outer s, or in no orbital, as between the atoms. Most metals' empty p shells aren't projected on, so their neighbours' counts and shares take in part of that weight.", "The empty d shell of Ba is projected on for the shares, and not for the counts.", "The d shell of Ba is wide enough to take in part of the neighbours' states, so its weight in the filled states can be too high.", "These states are calculated without spin–orbit coupling, which would split Ba 5p.", "The remaining notes are on the crystal's structure and ground state.", "The gap in r²SCAN is typically 20 to 30% too narrow, by our tests."], "structure": {"cell": {"a": 20.761, "b": 8.51, "c": 8.934, "beta": 107.73}, "sites": [["Ba", "4e", 0, 0.0321, 0.25], ["Ba", "8f", 0.2125, 0.0695, 0.7742], ["As", "8f", 0.0946, 0.4818, 0.6779], ["P", "8f", 0.1185, 0.2011, 0.0099], ["P", "8f", 0.1413, 0.3057, 0.4436], ["O", "8f", 0.0657, 0.2972, 0.3834], ["O", "8f", 0.0838, 0.07, 0.072], ["O", "8f", 0.0844, 0.3641, 0.0389], ["O", "8f", 0.1027, 0.1924, 0.8319], ["O", "8f", 0.163, 0.381, 0.6169], ["O", "8f", 0.1647, 0.4337, 0.339], ["O", "8f", 0.1823, 0.1588, 0.4561], ["O", "8f", 0.1945, 0.2054, 0.0928]], "relaxed_in": "r²SCAN", "starting_structure": "a guess, made by putting other elements into another crystal's structure, and relaxing or resizing it with learned potentials"}, "values": {"filled_shells": {"Ba 5p": {"electrons_per_atom": 5.9, "centre_eV": -10.0, "lower_mark_eV": -10.3, "upper_mark_eV": -8.5}, "As 4s": {"electrons_per_atom": 1.5, "centre_eV": -7.17, "lower_mark_eV": -11.3, "upper_mark_eV": -0.9}, "As 4p": {"electrons_per_atom": 1.6, "centre_eV": -4.3, "lower_mark_eV": -8.0, "upper_mark_eV": -1.0}, "P 3p": {"electrons_per_atom": 1.1, "centre_eV": -4.84, "lower_mark_eV": -8.1, "upper_mark_eV": -2.3}, "O 2p": {"electrons_per_atom": 5.1, "centre_eV": -2.75, "lower_mark_eV": -6.7, "upper_mark_eV": -0.5}}, "shares_within_0.3_eV_of_the_valence_band_top_percent": {"O 2p": 93, "Ba 5d": 2, "As 4s": 1, "As 4p": 1, "the rest": 2}, "shares_within_0.3_eV_of_the_conduction_band_bottom_percent": {"As 4p": 64, "O 2p": 16, "Ba 5d": 5, "P 3p": 1, "the rest": 13}, "shares_of_the_highest_filled_state_percent": {"O 2p": 96, "Ba 5d": 1, "As 4p": 1, "the rest": 2}, "shares_of_the_lowest_empty_state_percent": {"As 4p": 63, "O 2p": 16, "Ba 5d": 4, "P 3p": 1, "the rest": 16}}, "ground_state": {"method": "r²SCAN", "program": "our DFT code", "energy_above_hull_meV_per_atom": 0, "magnetic_order": "none"}, "notes_on_the_results": {"notes": ["The highest energy at which Ba 5p holds most of the states is −9.67 eV, and the next band begins 1.05 eV above that."]}, "run_times": {"this_property": ["Our DFT code, r²SCAN single point with density of states, 2 runs (50 atoms, 48 k-points, 7×7×7 k-mesh for the density of states): 3.3 to 3.7 min each on 16 vCPUs (AMD EPYC).", "Of these, the runs added for the analysis of the shells (methods run: r²SCAN) used 52 vCPU-minutes.", "Of these, the runs added for the analysis of the band edges (methods run: r²SCAN) used 59 vCPU-minutes.", "A calculation may also rest on runs that weren't added for it."]}}